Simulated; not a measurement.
{"formula": "Au2SiS3", "space_group": "Pnnm", "property": "Bader charges", "method": {"name": "r²SCAN+rVV10, with Bader's analysis of the density", "program": "our DFT code", "known_error": "In our tests on over 100 crystals, our DFT code's and VASP's mean charges of an element differed by 0.01 e in the median, and by about 0.3 e at most, in perchlorates, where our DFT code's match a calculation with all the electrons."}, "notes": ["Sites are numbered by element in the order of the structure's list, and are given only where an element's atoms differ by 0.05 e or more.", "A Bader charge is not an oxidation state: in a salt it's usually smaller, and in an alloy it also counts how the atoms share the space.", "Our own script averages the atoms' charges, and gives any maximum of the density on a bond between two like atoms of a non-metal or metalloid to those atoms.", "The values leave out spin–orbit coupling.", "The remaining notes are on the crystal's structure and ground state.", "The gap in r²SCAN+rVV10 is typically 20 to 30% too narrow, by our tests.", "With spin–orbit coupling a gap in r²SCAN+rVV10 is usually too narrow, so it needn't be nearer the real one than the gap without."], "structure": {"cell": {"a": 5.978, "b": 7.781, "c": 11.595}, "sites": [["Au", "4e", 0, 0, 0.1269], ["Au", "4f", 0, 0.5, 0.3492], ["Si", "4g", 0.3685, 0.3475, 0], ["S", "4g", 0.2754, 0.6144, 0], ["S", "8h", 0.2491, 0.7286, 0.3442]], "relaxed_in": "r²SCAN+rVV10", "starting_structure": "a guess, made by putting other elements into another crystal's structure, and relaxing or resizing it with learned potentials"}, "values": {"mean_charges_e": {"Au": 0.17, "Si": 2.65, "S": -1.0}, "charges_of_unlike_sites_e": {"S1": -1.35, "S2": -0.83}, "mean_basin_volumes_Å3": {"Au": 24.8, "Si": 5.9, "S": 26.5}}, "ground_state": {"method": "r²SCAN+rVV10", "program": "our DFT code", "energy_above_hull_meV_per_atom": 60, "magnetic_order": "none"}, "notes_on_the_results": {"notes": ["The remaining notes are on the crystal's structure and ground state.", "The crystal's relaxation began in space group P2_1/c with 24 atoms in the primitive cell, and ended within 0.03 Å of the higher symmetry of space group Pnnm."]}, "run_times": {"this_property": ["Our DFT code, r²SCAN+rVV10 single point with Bader charges (24 atoms, 80 k-points): 24 s on 16 vCPUs (AMD EPYC)."]}}